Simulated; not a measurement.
{"formula": "La2Pd3InSi4", "space_group": "P-4m2", "property": "orbital make-up of the electronic states", "method": {"name": "r²SCAN, with Löwdin's projections of the states", "program": "our DFT code", "known_error": "In our tests on 61 crystals, our DFT code and VASP agreed within 0.05 eV on a centre and 1 point on a share nine times in ten, but another choice of orbitals often changes a share by 10 to 60% of itself, and typically moves a centre by 0.1 eV, or by 0.3 for an early metal's d and 0.7 for a metal's p."}, "notes": ["Our DFT code projects the states on free atoms' orbitals, made orthogonal by Löwdin's method, and our own script averages over energy, so counts and shares are approximate.", "A shell's centre is the mean energy of the middle 80% of its filled states, over all its element's atoms, and its marks are the means around their 10% and 90% points. Its count includes its share of the bonds, so a formally empty shell has one too.", "Energies are from the Fermi level, and states are counted down to −12 eV, or −17 for La 5d, In 5s, In 5p and Si 3p. A shell may have gaps between its marks, so its centre is a mean and needn't be a level. Weight in a distant band can pull a mark far out, and the centre too.", "Densities of states are of both spins, and are converged to about 5%, except beside narrow peaks and in dips. Those at the Fermi level are averaged over about 0.1 eV, so beside a steep edge they take in its tail.", "The rest of the states lies in shells that aren't named, such as most elements' outer s, or in no orbital, as between the atoms. Most metals' empty p shells aren't projected on, so their neighbours' counts and shares take in part of that weight.", "The d shell of La is wide enough to take in part of the neighbours' states, so its weight in the filled states and at the Fermi level can be too high.", "The f shell of La is empty in the free atom, so its count is mixed in from other states, and its weight in the filled states and at the Fermi level depends much on the projection.", "These states are calculated without spin–orbit coupling, which would split In 5p."], "values": {"filled_shells": {"La 5d": {"electrons_per_atom": 2.2, "centre_eV": -2.72, "lower_mark_eV": -7.8, "upper_mark_eV": -0.5}, "La 4f": {"electrons_per_atom": 0.2, "centre_eV": -1.94, "lower_mark_eV": -5.6, "upper_mark_eV": -0.2}, "Pd 4d": {"electrons_per_atom": 9.2, "centre_eV": -4.03, "lower_mark_eV": -5.9, "upper_mark_eV": -2.1}, "In 5s": {"electrons_per_atom": 0.9, "centre_eV": -7.01, "lower_mark_eV": -9.9, "upper_mark_eV": -2.6}, "In 5p": {"electrons_per_atom": 2.1, "centre_eV": -4.21, "lower_mark_eV": -8.6, "upper_mark_eV": -1.2}, "Si 3p": {"electrons_per_atom": 2.8, "centre_eV": -3.3, "lower_mark_eV": -6.5, "upper_mark_eV": -0.8}}, "states_at_the_fermi_level_per_eV_per_atom": 0.34, "mean_states_per_eV_per_atom_in_ranges_from_the_fermi_level": {"−1.5 to 0 eV": 0.46, "−0.3 to 0 eV": 0.32, "0 to 0.3 eV": 0.35, "0 to 1.5 eV": 0.31}, "shares_at_the_fermi_level_percent": {"Si 3p": 33, "La 5d": 27, "Pd 4d": 17, "La 4f": 5, "In 5p": 4, "In 5s": 1, "the rest": 12}, "states_at_the_fermi_level_per_eV_per_atom_of_its_element": {"La 5d": 0.46, "La 4f": 0.093, "Pd 4d": 0.19, "In 5s": 0.036, "In 5p": 0.12, "Si 3p": 0.28}}, "structure": {"cell": {"a": 4.293, "c": 10.407}, "sites": [["La", "2g", 0, 0.5, 0.2635], ["Pd", "1a", 0, 0, 0], ["Pd", "2g", 0, 0.5, 0.6137], ["In", "1b", 0.5, 0.5, 0], ["Si", "1c", 0.5, 0.5, 0.5], ["Si", "1d", 0, 0, 0.5], ["Si", "2g", 0, 0.5, 0.8484]], "relaxed_in": "r²SCAN", "starting_structure": "a guess, made by putting other elements into a known structure and scaling its cell"}, "ground_state": {"method": "r²SCAN", "program": "our DFT code", "energy_above_hull_meV_per_atom": 33, "magnetic_order": "none"}, "notes_on_the_results": {"notes": ["Within 1.5 eV of the Fermi level the density of states, per eV and atom and averaged over about 0.1 eV, is highest (0.74) at −1.45 eV. Within 1.5 eV of the Fermi level it is lowest (0.23) at +0.95 eV."]}, "run_times": {"this_property": ["Our DFT code, r²SCAN single point with density of states (10 atoms, 256 k-points, 1,575-point k-mesh for the density of states): 22 s on 16 vCPUs (AMD EPYC)."]}}